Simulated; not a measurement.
{"property": "ideal biaxial strength", "host": "InAs", "host_structure": "zinc-blende", "load": "biaxial tension in (1 1 1)", "series": ["Ideal strengths of zinc-blende InAs", "The ideal strength of zinc-blende crystals in biaxial tension in (1 1 1)"], "definition": "The crystal is stretched equally along x and y, in (1 1 1), as in a strained film. It is free along the normal, and its atoms relax. The stress is the mean of xx and yy. The x axis is along [1 -1 0]. The ideal strength is the first peak of the true stress against the engineering strain, along a path that keeps the cell's periodicity and the symmetry that the load leaves. It is an upper bound for a crystal with no defects, and real ones usually fail far below it.", "method": "r²SCAN, PBEsol and RPBE each relaxed the crystal and followed its own path, in VASP 6.6.1 (a patched build), in a cell of 2 atoms with 4,096 k-points and Gaussian smearing of 0.1 eV. All values are from plane waves to 600 eV and the PAW datasets In_d_GW and As_d. Stresses were corrected for the basis's Pulay stress. An optimiser of ours relaxed whatever the load's symmetry leaves free, until what was left should change the stress by about 1% or 0.02 GPa, though a point, even the peak, can be some 6% high where the crystal is about to give way. The highest point was then nudged, within that symmetry, and relaxed again more tightly. A fall of under 2% or 0.03 GPa isn't counted as a peak. The peak is the highest calculated point, so its strain can be off by half a step, and its stress can be about 2% low. HSE06 is a single point at r²SCAN's peak, on 125 k-points. Its stress is the slope of its energy along that path, with r²SCAN's change to the finer mesh added, so it only estimates its own peak. The runs had no spin, and at the highest stress a start from parallel moments found no lower state. r²SCAN's path was tested near its highest stress, and further back if it was unstable there. The test took the phonons by finite displacements (Phonopy), at the 16 wavevectors of a supercell of 32 atoms with 32 k-points, and long waves in every direction from the elastic constants under that stress. It misses instabilities at other wavevectors, and any that has healed by that strain. Wavevectors are in the conventional cell's reciprocal vectors. Gaps are those on the k-mesh. There is no spin–orbit coupling, zero-point motion or temperature.", "known_errors": "Values of this sort haven't been checked against measurements. In a sample of cases, a finer k-mesh with less smearing moved most peaks by under 1%, but several metals' by up to 7%. Where a curve pauses, the mesh can also decide whether that pause counts as the first peak, and so change the value severalfold. Single points in a second code, our DFT code, on the same structures gave most peak stresses within 2%, and all over 1 GPa within 6%. Where PBEsol's peak was estimated in the same way as HSE06's, as a test, it missed that functional's own by 1% at the median, but by over 10% in a few cases.", "peak_stress_GPa": {"r2SCAN": 10.1, "PBEsol": 9.78, "RPBE": 7.46, "HSE06": 10.3}, "agreement": "The methods span 2.84 GPa, or 30% of their mean size.", "strain_at_the_peak_percent": {"r2SCAN": 20.0, "PBEsol": 20.0, "RPBE": 20.0}, "how_the_path_ends": {"r2SCAN, PBEsol and RPBE": "The stress passes through a smooth peak."}, "earlier_instability": "In r²SCAN no tested phonon or long wave is clearly unstable at a strain of 16.0%, where the stress is 97% of its highest.", "peak_stress_over_modulus_under_this_load_r2SCAN": 0.083, "unstrained_crystal": {"space_group": "F-43m (216)", "conventional_cell_to_which_the_indices_refer": {"r2SCAN": {"a_ang": 6.11}, "PBEsol": {"a_ang": 6.086}, "RPBE": {"a_ang": 6.255}}, "modulus_under_this_load_from_the_elastic_constants_r2SCAN_GPa": 122, "the_same_from_a_parabola_through_the_path's_first_three_points_r2SCAN_GPa": 121, "structure_r2SCAN": {"cell_ang": [[-2.16, -1.247, 3.528], [2.16, -1.247, 3.528], [0.0, 2.494, 3.528]], "atoms_ang": ["In 0.000 0.000 0.000", "As 0.000 0.000 2.646"]}}, "path_r2SCAN": {"columns": ["strain_percent", "stress_GPa", "energy_meV_per_atom", "volume_change_percent", "strain_along_z_percent", "the_In–As_bond_that_stretches_most_ang", "gap_eV"], "rows": ["0.0 | 0.01 | 0.0 | 0.0 | 0.0 | 2.646 | 0.0", "0.8 | 0.95 | 1.4 | 1.1 | -0.5 | 2.658 | 0.0", "2.0 | 2.27 | 8.3 | 2.8 | -1.1 | 2.679 | 0.0", "4.0 | 4.22 | 31.9 | 5.8 | -2.2 | 2.715 | 0.13", "6.0 | 5.82 | 68.5 | 8.8 | -3.2 | 2.752 | 0.19", "8.0 | 7.1 | 116.1 | 11.9 | -4.1 | 2.792 | 0.0", "10.0 | 8.11 | 172.5 | 15.0 | -5.0 | 2.832 | 0.0", "12.0 | 8.87 | 236.2 | 18.2 | -5.8 | 2.874 | 0.0", "14.0 | 9.42 | 305.3 | 21.5 | -6.5 | 2.917 | 0.0", "16.0 | 9.78 | 378.5 | 24.7 | -7.3 | 2.96 | 0.0", "18.0 | 10.0 | 454.6 | 28.0 | -8.1 | 3.005 | 0.0", "20.0 | 10.1 | 532.7 | 31.6 | -8.6 | 3.051 | 0.0", "22.0 | 10.0 | 611.7 | 35.1 | -9.2 | 3.097 | 0.0", "24.0 | 9.93 | 690.7 | 38.6 | -9.8 | 3.143 | 0.0", "26.0 | 9.74 | 769.2 | 42.0 | -10.6 | 3.189 | 0.0"]}, "tests_of_stability_r2SCAN": {"columns": ["strain_percent", "lowest_phonon", "stiffness_of_the_softest_long_wave_GPa"], "rows": ["16.0 | 1.10 THz at q = (1, 0, 0) | 8.0"]}, "path_PBEsol_strain_percent_and_stress_GPa": "0.0 -0.01; 0.8 0.89; 2.0 2.14; 4.0 4.0; 6.0 5.54; 8.0 6.77; 10.0 7.74; 12.0 8.49; 14.0 9.06; 16.0 9.45; 18.0 9.68; 20.0 9.78; 22.0 9.77; 24.0 9.68; 26.0 9.51", "path_RPBE_strain_percent_and_stress_GPa": "0.0 0.0; 0.8 0.75; 2.0 1.78; 4.0 3.28; 6.0 4.49; 8.0 5.45; 10.0 6.18; 12.0 6.71; 14.0 7.08; 16.0 7.32; 18.0 7.44; 20.0 7.46; 22.0 7.39; 24.0 7.26", "at_the_highest_stress_r2SCAN": {"space_group": "R3m (160)", "stresses_xx_yy_zz_yz_xz_xy_GPa_tension_positive": [10.1, 10.1, 0.0, 0.0, 0.0, 0.0], "bonds_in_the_cell_with_their_lengths_unstrained_and_here_ang": ["3 In–As: 2.65 to 3.05", "1 In–As: 2.65 to 2.63"], "structure": {"cell_ang": [[-2.592, -1.497, 3.223], [2.592, -1.497, 3.223], [0.0, 2.993, 3.223]], "atoms_ang": ["In 0.000 0.000 -0.108", "As 0.000 0.000 2.526"]}}, "gaps_there_on_HSE06's_mesh_eV": {"HSE06": 0.0, "r2SCAN": 0.0}, "run_times": ["r²SCAN relaxation of the crystal, in VASP (2 atoms): 173 s on 16 vCPUs (AMD EPYC).", "r²SCAN relaxations along the path, in VASP, 2 runs (2 atoms): 238 to 1,241 s each on 16 vCPUs (AMD EPYC, Intel Xeon).", "r²SCAN single point at the peak, and a trial of moments, in VASP (2 atoms): 339 s on 16 vCPUs (Intel Xeon).", "HSE06 single point at the peak, in VASP (2 atoms): 550 s on 32 vCPUs (Intel Xeon).", "r²SCAN single point at the peak, in VASP (2 atoms): 24 s on 16 vCPUs (Intel Xeon).", "r²SCAN phonons and stiffness of the unstrained crystal, in VASP (32 atoms): 4,674 s on 32 vCPUs (AMD EPYC).", "r²SCAN phonons and stiffness of the strained crystal, in VASP (32 atoms): 8,992 s on 32 vCPUs (AMD EPYC).", "PBEsol relaxation of the crystal, in VASP (2 atoms): 38 s on 16 vCPUs (AMD EPYC).", "PBEsol relaxations along the path, in VASP (2 atoms): 736 s on 16 vCPUs (AMD EPYC).", "RPBE relaxation of the crystal, in VASP (2 atoms): 62 s on 16 vCPUs (AMD EPYC).", "RPBE relaxations along the path, in VASP (2 atoms): 509 s on 16 vCPUs (Intel Xeon)."]}